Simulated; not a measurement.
{"material": "Pm-3m LaZn(100) on R-3m TlBiS₂(10-14)", "family": "metals on semiconductors and insulators", "design": {"substrate": "TlBiS2", "film": "LaZn", "fit": 1}, "method": "One abrupt interface between two stoichiometric slabs in vacuum, at 0 K, with the film strained to the substrate. Indices are on the axes of each space group's standard setting. Each crystal was relaxed beforehand in r²SCAN+rVV10 in VASP. The learned potential PET-MAD ranked its faces and endings, and with D3 chose the arrangement, and but for magnetic metals and some other magnets set the film's thinning and inner displacements and each slab's far face, which DFT holds as they are. r²SCAN+rVV10 in our DFT code (PAW, 480 eV, dipole correction) relaxed up to 6 Å on each side of the interface, and the same atoms of each slab alone, for up to three pairs of endings. The values are those of the pair with the highest work of separation less the cost of its two cuts, which is the potential's less what the bare slabs gain in DFT. Band edges are those of the unstrained bulk crystals in HSE06, plus any spin–orbit shift, lined up by the atoms' potentials in each slab's middle, and followed to the interface along any field there. The spin–orbit shifts of TlBiS₂ are HSE06's own, on that build. They're how far the whole zone's edges move, against the mean potential, when the coupling is turned on.", "check_against_measurements": {"summary": "The barriers were compared with published measurements on 249 pairs, whatever face was measured and with a pair's two barriers related by its measured gap, and were 0.45 eV off for electrons and 0.53 for holes (root mean square), with the largest misses on wide gaps. Their differences between two substrates under one metal beat predicting none, though for electrons only narrowly without the gaps of over 5 eV, but those between two metals on one substrate didn't: they were 0.44 eV off against 0.38, though 70% of those measured at 0.2 eV or more had the right sign. The works were compared with those of 62 pairs, mostly from liquid drops on ceramics or glass and then raised by 28% (the median by which the solid metals' calculated surface energies exceed their liquids' measured surface tensions), and were 0.76 J/m² too high on average, most of all on nitrides, SiC and diamond, and their differences were worse than predicting none (1.04 against 0.54 J/m²). The dipole is unchecked. Where two metals' barriers were calculated to differ by 0.65 eV or more, the measured difference was typically a third of that, so a ranking of metals is the calculation's, and may not hold in real contacts. The 25 electron barriers that were calculated at 0.6 eV or less, with 1.5 eV or more for holes, were 0.5 eV too low on average. About a fifth of the library was added after this comparison: most of its magnets, ordered alloys and semimetals, every crystal of over 24 atoms, and those with Pr, Nd or a noble gas. Eleven electron barriers with those metals, seven of them Cr's, were then 0.77 eV off, or 0.43 without Cr on BN, which was 2.2 eV too low. Three more were stopped unfinished.", "properties": {"electron barrier": {"bar": "missed, with an error in a change of substrate of 0.63 eV, against a bar of 0.40 and 1.31 for predicting no change", "least_change_taken_as_resolved": "0.65 eV"}, "hole barrier": {"bar": "missed, with an error in a change of substrate of 0.80 eV, against a bar of 0.40 and 1.71 for predicting no change", "least_change_taken_as_resolved": "0.8 eV"}}, "failed": {"a barrier's change between two metals on one substrate": "an error of 0.44 eV, against a bar of 0.40 and 0.38 for predicting no change", "work of separation": "an error in a change of 1.04 J/m², against a bar of 0.45 and 0.54 for predicting no change"}}, "known_limit": "Against measurements of liquid metals on crystals with a gap, this method's works of separation did worse than predicting no change. They are those of ideal, clean faces, and can be many times the measured ones, above all on diamond, SiC and nitrides. Our DFT code often warns that a k-mesh, which is shifted off Γ, lacks the crystal's symmetry. For 107 bulk crystals with that warning, the HSE06 gaps were within 0.1 eV of VASP's. Its effect on the slabs is untested.", "warnings": ["Nothing tests how far the two crystals would react in time, or whether this interface could be grown. Other faces, endings or oxygen contents can give very different values."], "caution": "Some of these results are doubtful; see the notes after them.", "substrate": {"formula": "TlBiS2", "space_group": "R-3m", "lattice_lengths_A": [4.101, 4.101, 22.053], "face": "(10-14)", "cells_in_the_ending": 1, "outer_planes_before_relaxing": "TlBiS₂, TlBiS₂ at 3.1 Å", "on_the_relaxed_bare_face": "each element's outermost atom lies at a depth of 0.0 Å for Tl, 0.2 Å for S and 0.3 Å for Bi", "hse06_gap_eV": 0.23, "r2scan_rvv10_gap_without_spin_orbit_coupling_eV": 0.58, "spin_orbit_coupling_included": true, "bare_ionisation_energy_eV": 4.5, "bare_electron_affinity_eV": 4.27}, "film": {"formula": "LaZn", "space_group": "Pm-3m", "lattice_lengths_A": [3.736, 3.736, 3.736], "face": "(100)", "cells_in_the_ending": 1, "outer_planes_before_relaxing": "Zn, La at 1.9 Å", "on_the_relaxed_bare_face": "each element's outermost atom lies at a depth of 0.0 Å for Zn and 1.7 Å for La", "note": "The lattice lengths are the unstrained crystal's, and the bare levels the strained film's.", "bare_work_function_eV": 4.11}, "fit": "5 cells of LaZn(100) on 2 of TlBiS₂(10-14), with [02-1] along [1-210], in 71.7 Å² and 104 atoms; the film is strained by +4.7% and −1.8% in the plane and −1.9% along its normal", "values": {"electron_barrier_eV": null, "hole_barrier_eV": null, "work_of_separation_J_per_m2": null, "shortest_distance_across_A": null, "interface_dipole_eV": null}, "standard_errors": {"electron_barrier_eV": null, "hole_barrier_eV": null, "interface_dipole_eV": null}, "definitions": {"electron_barrier_eV": "The substrate's conduction edge less the Fermi level.", "hole_barrier_eV": "The Fermi level less the substrate's valence edge.", "work_of_separation_J_per_m2": "The energy to part the interface into two relaxed slabs, with the film still strained.", "shortest_distance_across_A": "The shortest distance between an atom of the substrate and one of the film.", "interface_dipole_eV": "How far joining raises the film's levels against the substrate's, from where a common vacuum level puts them.", "standard_errors": "Rough allowances for tied endings, a field in a slab, charge in r²SCAN's bands or a semimetal's gap on the k-mesh. They aren't statistical, and leave out the method's own error."}, "search": ["TlBiS₂ ends, before relaxing and in one cell of its face, in TlBiS₂, TlBiS₂ at 3.1 Å", "LaZn ends, before relaxing and in one cell of its face, in Zn, La at 1.9 Å"], "other_endings": [], "bonding": null, "structure": {"cell_A": [[8.201, 0.0, 0.0], [0.0, 8.744, 0.0], [0.0, 0.0, 50.4]], "symbols": "S Tl Bi S S Tl Bi S S Tl Bi S S Tl Bi S S Tl Bi S S Tl Bi S S Tl Bi S S Tl Bi S S Tl Bi S S Tl Bi S S Tl Bi S S Tl Bi S S Tl Bi S S Tl Bi S S Tl Bi S S Tl Bi S La Zn La Zn La Zn La Zn La Zn La Zn La Zn La Zn La Zn La Zn La Zn La Zn La Zn La Zn La Zn La Zn La Zn La Zn La Zn La Zn", "substrate_atoms": 64, "positions_from_the_learned_potential_A": [[8.2, 6.5, 7.5], [2.05, 4.0, 7.29], [2.05, 8.3, 7.61], [4.1, 1.66, 7.67], [2.06, 8.42, 10.2], [4.11, 6.01, 10.47], [4.11, 1.71, 10.35], [2.06, 3.6, 10.53], [0.0, 1.54, 13.32], [2.05, 7.87, 13.46], [2.05, 3.5, 13.46], [4.1, 5.46, 13.61], [2.05, 3.46, 16.3], [4.1, 1.05, 16.45], [4.1, 5.42, 16.45], [2.05, 7.38, 16.59], [0.0, 5.39, 19.29], [2.05, 2.98, 19.43], [2.05, 7.35, 19.43], [4.1, 0.56, 19.58], [2.05, 7.31, 22.27], [4.1, 4.9, 22.42], [4.1, 0.53, 22.42], [2.05, 2.49, 22.56], [0.03, 0.56, 25.13], [2.06, 6.77, 25.36], [2.04, 2.62, 25.26], [4.1, 4.44, 25.46], [1.95, 0.26, 29.88], [7.98, 7.9, 27.74], [0.11, 3.48, 28.96], [1.13, 5.95, 29.87], [4.1, 6.5, 7.5], [6.15, 4.0, 7.29], [6.15, 8.3, 7.61], [8.2, 1.66, 7.67], [6.16, 8.42, 10.2], [0.01, 6.01, 10.47], [0.0, 1.71, 10.35], [6.16, 3.6, 10.53], [4.1, 1.54, 13.32], [6.15, 7.87, 13.46], [6.15, 3.5, 13.46], [8.2, 5.46, 13.61], [6.15, 3.46, 16.3], [8.2, 1.05, 16.45], [8.2, 5.42, 16.45], [6.15, 7.38, 16.59], [4.1, 5.39, 19.29], [6.15, 2.98, 19.43], [6.15, 7.35, 19.43], [8.2, 0.56, 19.58], [6.15, 7.31, 22.27], [8.2, 4.9, 22.42], [8.2, 0.53, 22.42], [6.15, 2.49, 22.56], [4.07, 0.57, 25.19], [6.1, 6.72, 25.23], [6.15, 2.56, 25.33], [8.19, 4.48, 25.41], [6.4, 1.57, 28.06], [4.19, 8.16, 27.88], [3.34, 2.91, 29.27], [4.87, 5.25, 30.28], [6.12, 0.05, 43.11], [5.3, 6.17, 41.5], [6.12, 0.06, 39.6], [5.3, 6.18, 37.84], [6.12, 0.06, 36.01], [5.26, 6.12, 34.29], [6.24, 0.07, 32.99], [5.74, 7.64, 30.27], [7.76, 5.29, 43.11], [6.94, 2.68, 41.5], [7.76, 5.3, 39.6], [6.94, 2.68, 37.84], [7.76, 5.3, 36.01], [7.09, 2.88, 34.27], [7.26, 5.18, 31.83], [6.46, 1.67, 30.4], [2.84, 7.04, 43.11], [2.02, 4.43, 41.5], [2.84, 7.05, 39.6], [2.02, 4.43, 37.84], [2.84, 7.05, 36.01], [1.72, 4.56, 33.88], [3.02, 6.9, 31.8], [1.86, 4.18, 31.22], [4.48, 3.54, 43.11], [3.66, 0.93, 41.5], [4.48, 3.56, 39.6], [3.66, 0.93, 37.84], [4.48, 3.56, 36.01], [3.4, 0.65, 33.98], [4.45, 3.4, 32.62], [4.06, 0.85, 31.06], [1.2, 1.8, 43.11], [0.38, 7.92, 41.5], [1.2, 1.81, 39.6], [0.38, 7.93, 37.84], [1.2, 1.81, 36.01], [0.66, 7.51, 33.86], [1.02, 1.65, 32.22], [0.01, 7.88, 30.88]], "relaxed_positions_A": [[8.2, 6.5, 7.5], [2.05, 4.0, 7.29], [2.05, 8.3, 7.61], [4.1, 1.66, 7.67], [2.06, 8.42, 10.2], [4.11, 6.01, 10.47], [4.11, 1.71, 10.35], [2.06, 3.6, 10.53], [0.0, 1.54, 13.32], [2.05, 7.87, 13.46], [2.05, 3.5, 13.46], [4.1, 5.46, 13.61], [2.05, 3.46, 16.3], [4.1, 1.05, 16.45], [4.1, 5.42, 16.45], [2.05, 7.38, 16.59], [0.0, 5.39, 19.29], [2.05, 2.98, 19.43], [2.05, 7.35, 19.43], [4.1, 0.56, 19.58], [2.05, 7.31, 22.27], [4.1, 4.9, 22.42], [4.1, 0.53, 22.42], [2.05, 2.49, 22.56], [0.03, 0.57, 25.14], [2.08, 6.77, 25.41], [2.08, 2.59, 25.31], [4.1, 4.46, 25.42], [1.65, 0.24, 30.23], [8.0, 7.95, 27.86], [0.17, 3.57, 28.92], [1.08, 5.97, 30.04], [4.1, 6.5, 7.5], [6.15, 4.0, 7.29], [6.15, 8.3, 7.61], [8.2, 1.66, 7.67], [6.16, 8.42, 10.2], [0.01, 6.01, 10.47], [0.0, 1.71, 10.35], [6.16, 3.6, 10.53], [4.1, 1.54, 13.32], [6.15, 7.87, 13.46], [6.15, 3.5, 13.46], [8.2, 5.46, 13.61], [6.15, 3.46, 16.3], [8.2, 1.05, 16.45], [8.2, 5.42, 16.45], [6.15, 7.38, 16.59], [4.1, 5.39, 19.29], [6.15, 2.98, 19.43], [6.15, 7.35, 19.43], [8.2, 0.56, 19.58], [6.15, 7.31, 22.27], [8.2, 4.9, 22.42], [8.2, 0.53, 22.42], [6.15, 2.49, 22.56], [4.1, 0.56, 25.17], [6.09, 6.74, 25.3], [6.22, 2.55, 25.32], [8.21, 4.45, 25.4], [6.5, 1.64, 28.12], [4.15, 8.47, 27.96], [3.29, 2.89, 28.75], [4.85, 5.36, 30.9], [5.95, -0.04, 43.33], [5.14, 6.09, 41.72], [5.95, -0.02, 39.82], [5.13, 6.1, 38.06], [5.95, -0.03, 36.23], [5.15, 6.07, 34.5], [5.97, 0.22, 33.03], [5.6, 7.53, 30.41], [7.59, 5.21, 43.33], [6.78, 2.59, 41.72], [7.59, 5.22, 39.82], [6.77, 2.6, 38.06], [7.59, 5.22, 36.23], [6.93, 2.82, 34.49], [7.44, 5.08, 32.1], [6.44, 1.79, 30.45], [2.67, 6.96, 43.33], [1.86, 4.34, 41.72], [2.67, 6.97, 39.82], [1.85, 4.35, 38.06], [2.67, 6.97, 36.23], [1.76, 4.44, 34.18], [2.81, 7.01, 32.1], [2.12, 4.12, 31.0], [4.31, 3.46, 43.33], [3.5, 0.84, 41.72], [4.31, 3.47, 39.82], [3.49, 0.85, 38.06], [4.31, 3.47, 36.23], [3.24, 0.65, 34.34], [4.37, 3.23, 32.72], [3.95, 0.88, 30.72], [1.03, 1.71, 43.33], [0.22, 7.84, 41.72], [1.03, 1.72, 39.82], [0.21, 7.84, 38.06], [1.03, 1.72, 36.23], [0.38, 7.61, 34.13], [0.93, 1.74, 32.4], [-0.22, 7.86, 31.09]], "largest_force_eV_per_A": 0.027}, "notes_on_the_results": {"warnings": ["Spin–orbit coupling may close or invert TlBiS₂'s gap, so its edges may be out by a few tenths of an eV.", "The joined cell has rearranged, moving an atom of S in TlBiS₂ by 3.0 Å and an atom of Zn in LaZn by 1.5 Å, and another search could end elsewhere.", "The crystals have begun to react or mix, and the values include that. These atoms have lost at least half of their shortest bonds to their own crystal, and are bonded to the other: 2 S of TlBiS₂ (from Tl to Zn).", "The comparison with measurements had no search of the whole zone, and took every spin–orbit shift from r²SCAN, so it doesn't test how the edges of TlBiS₂ are found here."], "why_null": "Values of electron_barrier_eV, hole_barrier_eV, interface_dipole_eV, work_of_separation_J_per_m2, shortest_distance_across_A and bonding that aren't known to be sound are left out."}, "run_times": ["structure search with the learned potential PET-MAD and D3 (104 atoms): 179 s on 16 vCPUs (Intel Xeon).", "r²SCAN+rVV10 potentials and edges of a bulk crystal in our DFT code (4 atoms): 7 s on 16 vCPUs (Intel Xeon).", "HSE06 band edges of a bulk crystal in our DFT code (4 atoms): 9 s on 16 vCPUs (Intel Xeon).", "r²SCAN+rVV10 relaxation of a slab in our DFT code, 2 runs (64 to 104 atoms): 40 to 388 s each on 16 vCPUs (AMD EPYC).", "r²SCAN+rVV10 single point of a slab in our DFT code, 2 runs (64 to 104 atoms): 38 to 203 s each on 16 vCPUs (AMD EPYC).", "r²SCAN+rVV10 relaxation of a slab in our DFT code (40 atoms): 169 s on 16 vCPUs (AMD EPYC).", "r²SCAN+rVV10 single point of a slab in our DFT code (40 atoms): 86 s on 16 vCPUs (AMD EPYC).", "HSE06 band edges of TlBiS₂, at listed points and over the zone, in our DFT code (4 atoms): 13 s on 16 vCPUs (AMD EPYC).", "HSE06 band edges of TlBiS₂ over the zone, without and with spin–orbit coupling, each started from r²SCAN, in our DFT code (4 atoms): 46 s on 16 vCPUs (Intel Xeon)."]}